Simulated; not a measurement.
{"subject": "Diffusion of Cl in place of Rh, with one Rh vacancy, along the Σ5 (310)[001] symmetric tilt boundary of RhAl (CsCl type)", "series": ["Vacancies, alone or with a guest, diffusing along the Σ5 (310)[001] symmetric tilt boundary of RhAl (CsCl type), in which the moving element changes", "Diffusion of Cl in place of Rh, with one Rh vacancy, along grain boundaries of RhAl (CsCl type), in which the boundary changes"], "method": "Plane-wave PAW r²SCAN, at a cutoff of 450 eV, with no spin–orbit coupling, zero-point energy, tunnelling or entropy. The periodic cell has 156 sites and one defect, 8.9 Å from its images. Its size is fixed, as are the atoms at its second boundary, 12.7 Å away. The perfect crystal's cell has 128 sites, and meshes that are about as dense. The perfect crystal's lowest form was also relaxed in r²SCAN in a cell of 432 sites. That changes its lowest energy by -0.25 eV in r²SCAN, and the segregation energies count from there. PBEsol and RPBE take r²SCAN's change. The perfect crystal's barriers are still the smaller cell's. A learned potential proposed the defect's forms and the hops between them, some of several atoms at once, within about 4.5 Å of the boundary. An optimiser of ours then relaxed on r²SCAN's forces the forms that might be lowest, and the forms and saddles of the lowest routes, aiming at 0.03 eV/Å, on 5 k-points and with a Gaussian smearing of 0.25 eV. Those runs had no spin. It passed by those of the host's hops that the potential, corrected by the case's DFT results, put about 0.3 eV or more under their route's top. Hops in which atoms pass from site to site in a ring round the cell, or that take an antisite about half its width from the rest of the defect, were left out. Each relaxed hop was traced from end to end, in steps that move no atom by more than about 1 Å, so a short one may have no points but its ends and its top. No frequencies were calculated. Each energy is a single point on 27 k-points, with a search for lower electronic states, extrapolated from a smearing of 0.15 eV. There the program solves a few k-points and interpolates to the rest, and the search's trials take a coarser mesh. The other methods are such single points on r²SCAN's deciding structures, on 27 k-points, scaled to their own volume of RhAl: PBEsol (390 eV, lengths × 0.9977) and RPBE (390 eV, lengths × 1.0142). Lengths, charges and moments are r²SCAN's. A route is a chain of hops that carries Cl on without end, at least partly along the named direction, and its migration barrier is its highest point over that defect's lowest form. A guest and its vacancy or extra atom travel together, within about half the cell's width, so routes on which they part are left out. Of the host's atoms only Rh was sent from site to site, so forms and routes with antisites weren't sought, though any that turned up count. They could raise or lower the barrier. Each migration barrier counts from the lowest state in its own cell, so where the boundary binds the mover it can have a higher one than the crystal and still carry more.", "known_errors": "In random cases without a gap, a second search, twice as hard and on another potential, changed the easiest direction's value by 0.03 eV on average (2% of the mean value), and by over 0.1 eV in 4 of 32, and the other direction's by 0.02 eV on average (1% of the mean value), and by over 0.1 eV in 3 of 32. In tests, mostly of metals' grain boundaries, a new search in a cell of about twice the area changed the easiest direction's value by 0.15 eV on average (8% of the mean value), and by over 0.1 eV in 7 of 12, and the other direction's by 0.13 eV on average (6% of the mean value), and by over 0.1 eV in 3 of 11. One ordered boundary or interface at 0 K isn't a real one, which is more disordered and has many routes. ", "lab_check": "Too few measurements could be compared to pass or fail our migration barriers in conducting compounds. The mean error of r²SCAN was 1.56 eV for 3 loosely measured activation energies of guests in films of TiN (205% of their size, with all of ours too high). Such measurements disagree widely, and a film may have open gaps between its grains.", "clean_boundary": {"method": "r²SCAN", "crystal": "CsCl type", "sigma": 5, "disorientation_deg": 36.87, "energy_J_m2": 1.503, "excess_volume_A": 0.47, "work_of_separation_J_m2": 3.5, "roomiest_hole_radius_A": 2.24, "roomiest_hole_radius_in_the_bulk_A": 1.67, "repeat_in_coincidence_cells": 1, "found_by": "A search of 1,000 trials on interatomic potentials, ranked by the learned PET-MAD, varied the grains' slide, the boundary's number of atoms and its repeat, at the crystal's composition. r²SCAN relaxed the lowest candidates, and this is the lowest of those that ended soundly, or the simplest that ties with it."}, "in_the_perfect_crystal": [{"defect": "Cl in place of Rh, with one Rh vacancy", "searched": {"PET-MAD": {"starts": 22, "forms": 7, "paths": 35}, "r²SCAN": {"forms": 2, "paths": 3}}, "forms": [{"form": "A", "Cl": {"neighbours_A": {"Al": [2.31, 2.31, 2.31, 2.31]}, "next_atom_beyond_those_A": 3.15, "Voronoi_volume_A3": 15.7, "from_the_nearest_Rh_site_A": 0.94, "Bader_charge_e": -1.22}, "emptiest_Rh_site_before_it_was_emptied": {"neighbours_A": {"Al": [2.58, 2.58, 2.58, 2.58, 2.58, 2.58, 2.58, 2.58], "Rh": [2.98, 2.98, 2.98, 2.98, 2.98, 2.98]}, "next_atom_beyond_those_A": 4.21, "Voronoi_volume_A3": 13.2}, "nearest_atom_to_that_site_now_A": 2.04, "Cl_to_that_A": 2.04, "over_the_lowest_form_eV": {"r²SCAN": 0.0}}, {"form": "B", "Cl": {"neighbours_A": {"Al": [2.33, 2.4, 2.41, 2.61], "Rh": [2.47]}, "next_atom_beyond_those_A": 2.87, "Voronoi_volume_A3": 13.9, "from_the_nearest_Rh_site_A": 0.6, "Bader_charge_e": -1.1}, "emptiest_Rh_site_before_it_was_emptied": {"neighbours_A": {"Al": [2.58, 2.58, 2.58, 2.58, 2.58, 2.58, 2.58, 2.58], "Rh": [2.98, 2.98, 2.98, 2.98, 2.98, 2.98]}, "next_atom_beyond_those_A": 4.21, "Voronoi_volume_A3": 13.2}, "nearest_atom_to_that_site_now_A": 2.28, "Cl_to_that_A": 4.37, "over_the_lowest_form_eV": {"r²SCAN": 1.25}}], "main_hops": [{"hop": 1, "between_forms": ["A", "B"], "atoms_that_move_A": [["Rh", 3.03], ["Cl", 1.18]], "Cl_at_the_top": {"neighbours_A": {"Al": [2.26, 2.27, 2.43, 2.44], "Rh": [2.42]}, "next_atom_beyond_those_A": 3.17, "Voronoi_volume_A3": 14.8, "Bader_charge_e": -1.1}, "top_over_its_two_ends_eV": {"r²SCAN": [3.82, 2.56]}, "top_over_the_lowest_form_eV": {"r²SCAN": 3.82}}], "lowest_route_in_any_direction": {"hops_in_a_repeat": 4, "repeat_A": 2.98, "highest_hop": 1, "migration_barrier_eV": {"r²SCAN": 3.82, "PBEsol": 3.71, "RPBE": 3.39}}}], "at_the_boundary": [{"defect": "Cl in place of Rh, with one Rh vacancy", "searched": {"PET-MAD": {"starts": 91, "forms": 108, "paths": 770}, "r²SCAN": {"forms": 14, "paths": 20, "further_tops_looked_at": 6}}, "forms": [{"form": "A", "Cl": {"height_A": 0.01, "neighbours_A": {"Al": [2.5, 2.75, 2.77, 3.01], "Rh": [2.71, 2.72, 2.98]}, "next_atom_beyond_those_A": 3.27, "Voronoi_volume_A3": 19.3, "from_the_nearest_Rh_site_A": 1.45}, "emptiest_Rh_site_before_it_was_emptied": {"height_A": 1.29, "neighbours_A": {"Al": [2.47, 2.47, 2.51, 2.51, 2.69, 2.69], "Rh": [2.59, 2.89, 2.92, 2.98, 2.98]}, "next_atom_beyond_those_A": 3.3, "Voronoi_volume_A3": 14.3}, "nearest_atom_to_that_site_now_A": 1.46, "Cl_to_that_A": 1.46, "over_the_lowest_form_eV": {"r²SCAN": 0.0}}, {"form": "B", "Cl": {"height_A": 0.77, "neighbours_A": {"Al": [2.25, 2.5, 2.54], "Rh": [2.49, 2.49]}, "next_atom_beyond_those_A": 3.22, "Voronoi_volume_A3": 17.5, "from_the_nearest_Rh_site_A": 1.6}, "emptiest_Rh_site_before_it_was_emptied": {"height_A": 1.29, "neighbours_A": {"Al": [2.47, 2.47, 2.51, 2.51, 2.69, 2.69], "Rh": [2.59, 2.89, 2.92, 2.98, 2.98]}, "next_atom_beyond_those_A": 3.3, "Voronoi_volume_A3": 14.3}, "nearest_atom_to_that_site_now_A": 1.6, "Cl_to_that_A": 1.6, "over_the_lowest_form_eV": {"r²SCAN": 0.03}}, {"form": "C", "Cl": {"height_A": 0.85, "neighbours_A": {"Rh": [2.31, 2.67], "Al": [2.32, 2.38]}, "next_atom_beyond_those_A": 3.02, "Voronoi_volume_A3": 16.2, "from_the_nearest_Rh_site_A": 0.87}, "emptiest_Rh_site_before_it_was_emptied": {"height_A": 1.29, "neighbours_A": {"Al": [2.47, 2.47, 2.51, 2.51, 2.69, 2.69], "Rh": [2.59, 2.89, 2.92, 2.98, 2.98]}, "next_atom_beyond_those_A": 3.3, "Voronoi_volume_A3": 14.3}, "nearest_atom_to_that_site_now_A": 2.39, "Cl_to_that_A": 3.7, "over_the_lowest_form_eV": {"r²SCAN": 1.2}}, {"form": "D", "Cl": {"height_A": 0.0, "neighbours_A": {"Al": [2.26, 2.26, 2.54, 2.54]}, "next_atom_beyond_those_A": 3.57, "Voronoi_volume_A3": 20.0, "from_the_nearest_Rh_site_A": 1.49}, "emptiest_Rh_site_before_it_was_emptied": {"height_A": 0.0, "neighbours_A": {"Al": [2.62, 2.62, 2.62, 2.62, 2.69, 2.69, 2.69, 2.69], "Rh": [2.98, 2.98, 3.15, 3.15, 3.3, 3.3]}, "next_atom_beyond_those_A": 4.16, "Voronoi_volume_A3": 15.0}, "nearest_atom_to_that_site_now_A": 1.49, "Cl_to_that_A": 1.49, "over_the_lowest_form_eV": {"r²SCAN": 1.26}}, {"form": "E", "Cl": {"height_A": 0.13, "neighbours_A": {"Rh": [2.4, 2.42], "Al": [2.49, 2.59, 2.67, 2.78]}, "next_atom_beyond_those_A": 3.2, "Voronoi_volume_A3": 17.2, "from_the_nearest_Rh_site_A": 1.12}, "emptiest_Rh_site_before_it_was_emptied": {"height_A": 2.08, "neighbours_A": {"Al": [2.53, 2.53, 2.57, 2.57, 2.61, 2.61, 2.73, 2.73], "Rh": [2.89, 2.98, 2.98, 3.02, 3.04]}, "next_atom_beyond_those_A": 4.15, "Voronoi_volume_A3": 13.9}, "nearest_atom_to_that_site_now_A": 2.45, "Cl_to_that_A": 5.84, "over_the_lowest_form_eV": {"r²SCAN": 1.85}}], "main_hops": [{"hop": 1, "between_forms": ["A", "C"], "atoms_that_move_A": [["Rh", 2.98], ["Cl", 1.16]], "Cl_at_the_top": {"height_A": 0.23, "neighbours_A": {"Al": [2.32, 2.69], "Rh": [2.33, 2.48, 2.64]}, "next_atom_beyond_those_A": 3.02, "Voronoi_volume_A3": 16.3}, "top_over_its_two_ends_eV": {"r²SCAN": [2.13, 0.93]}, "top_over_the_lowest_form_eV": {"r²SCAN": 2.13}}, {"hop": 2, "between_forms": ["one that isn't listed", "one that isn't listed"], "atoms_that_move_A": [["Rh", 3.04]], "Rh_at_the_top": {"height_A": 0.05, "neighbours_A": {"Al": [2.24, 2.25, 2.29, 2.3]}, "next_atom_beyond_those_A": 2.82, "Voronoi_volume_A3": 16.3}, "top_over_the_lowest_form_eV": {"r²SCAN": 4.42}}, {"hop": 3, "between_forms": ["E", "one that isn't listed"], "atoms_that_move_A": [["Cl", 5.2]], "Cl_at_the_top": {"height_A": 0.18, "neighbours_A": {"Al": [2.2, 2.29, 2.29, 2.3], "Rh": [2.49]}, "next_atom_beyond_those_A": 2.91, "Voronoi_volume_A3": 15.3}, "top_over_the_lowest_form_eV": {"r²SCAN": 4.42}}, {"hop": 4, "between_forms": ["D", "E"], "atoms_that_move_A": [["Rh", 3.94], ["Cl", 1.83]], "Cl_at_the_top": {"height_A": 0.04, "neighbours_A": {"Al": [2.39, 2.44], "Rh": [2.52, 2.55]}, "next_atom_beyond_those_A": 2.95, "Voronoi_volume_A3": 18.7}, "top_over_its_two_ends_eV": {"r²SCAN": [3.19, 2.6]}, "top_over_the_lowest_form_eV": {"r²SCAN": 4.44}}], "lowest_route_along_[001]": {"hops_in_a_repeat": 5, "repeat_A": {"[001]": 2.98, "[1-30]": 0.0}, "highest_hop": 1, "migration_barrier_eV": {"r²SCAN": 2.13, "PBEsol": 2.07, "RPBE": 1.91}}, "lowest_route_along_[1-30]": {"hops_in_a_repeat": 11, "repeat_A": {"[001]": 0.0, "[1-30]": 9.42}, "highest_hop": 4, "migration_barrier_eV": {"r²SCAN": 4.44, "PBEsol": 4.6, "RPBE": 4.11}}}], "result": {"in the perfect crystal": {"migration_barrier_eV": {"r²SCAN": 3.82, "PBEsol": 3.71, "RPBE": 3.39}}, "along [001]": {"migration_barrier_eV": {"r²SCAN": 2.13, "PBEsol": 2.07, "RPBE": 1.91}}, "along [1-30]": {"migration_barrier_eV": {"r²SCAN": 4.44, "PBEsol": 4.6, "RPBE": 4.11}}, "segregation_energy_eV_negative_if_bound": {"r²SCAN": -2.19, "PBEsol": -2.11, "RPBE": -1.93}, "easiest_top_over_the_lowest_state_in_the_perfect_crystal_eV": {"r²SCAN": -0.06, "PBEsol": -0.04, "RPBE": -0.01}, "easiest_direction_less_the_perfect_crystal_eV": {"r²SCAN": -1.69, "PBEsol": -1.63, "RPBE": -1.47}, "agreement": "The methods agree on the sign. In r²SCAN, PBEsol and RPBE the migration barrier is lower along the boundary. They span 0.22 eV, or 13% of the largest.", "with_the_segregation_energy_counted": {"about": "That difference plus the segregation energy is the change in the activation energy of the flux that this defect carries, while it's dilute and in equilibrium with the perfect crystal. A strongly bound one soon fills its sites, and then gains less. Another defect may carry more.", "easiest_direction_less_the_perfect_crystal_eV": {"r²SCAN": -3.88, "PBEsol": -3.74, "RPBE": -3.4}, "agreement": "The methods agree on the sign. In r²SCAN, PBEsol and RPBE that flux has a lower activation energy along the boundary. They span 0.48 eV, or 12% of the largest."}, "log10_rates": {"about": "The common logarithm of (kT/h) exp(−E/kT), per second, with that migration barrier as E. The prefactor is assumed, and entropies and correlation are left out, so it may be off by a few powers of ten. It's for a defect that is already there.", "at_100_C": {"easiest direction": {"r²SCAN": -15.9, "PBEsol": -15.1, "RPBE": -12.9, "spread": 3.0}, "perfect crystal": {"r²SCAN": -38.7, "PBEsol": -37.2, "RPBE": -32.9, "spread": 5.8}}, "at_400_C": {"easiest direction": {"r²SCAN": -2.8, "PBEsol": -2.4, "RPBE": -1.2, "spread": 1.6}, "perfect crystal": {"r²SCAN": -15.5, "PBEsol": -14.6, "RPBE": -12.2, "spread": 3.3}}}}, "structures": {"of": "Cl in place of Rh, with one Rh vacancy, at the boundary, relaxed in r²SCAN", "cell_A": [[8.9356, 0.0, 0.0], [0.0, 9.419, 0.0], [0.0, 0.0, 25.4271]], "boundary_at_z_A": 12.71, "symbols": "Al Al Al Al Al Al Al Al Al Al Al Al Al Al Al Rh Rh Rh Rh Rh Rh Rh Rh Rh Al Al Al Al Al Al Al Al Al Al Al Al Al Al Al Al Al Al Al Al Al Al Al Al Al Al Al Al Al Al Al Al Al Al Al Al Al Al Al Al Al Al Al Al Al Al Al Al Al Al Al Al Al Al Al Al Al Al Al Al Al Al Al Rh Rh Rh Rh Rh Rh Rh Rh Rh Rh Rh Rh Rh Rh Rh Rh Rh Rh Rh Rh Rh Rh Rh Rh Rh Rh Rh Rh Rh Rh Rh Rh Rh Rh Rh Rh Rh Rh Rh Rh Rh Rh Rh Rh Rh Rh Rh Rh Rh Rh Rh Rh Rh Rh Rh Rh Rh Rh Rh Rh Rh Rh Rh Rh Rh Rh Rh Cl", "lowest_form_A": [[1.49, 8.92, 0.0], [1.49, 6.07, 1.3], [1.49, 3.24, 1.94], [1.49, 3.24, 23.49], [1.49, 6.07, 24.12], [4.47, 8.92, 0.0], [4.47, 6.07, 1.3], [4.47, 3.24, 1.94], [4.47, 3.24, 23.49], [4.47, 6.07, 24.12], [7.45, 8.92, 0.0], [7.45, 6.07, 1.3], [7.45, 3.24, 1.94], [7.45, 3.24, 23.49], [7.45, 6.07, 24.12], [0.0, 4.36, 0.0], [0.0, 1.32, 1.29], [0.0, 1.32, 24.13], [2.98, 4.36, 0.0], [2.98, 1.32, 1.29], [2.98, 1.32, 24.13], [5.96, 4.36, 0.0], [5.96, 1.32, 1.29], [5.96, 1.32, 24.13], [1.49, 0.45, 3.06], [1.49, 7.06, 3.97], [1.49, 4.2, 4.95], [1.49, 1.42, 5.89], [1.48, 8.0, 6.85], [1.48, 5.21, 7.76], [1.48, 2.36, 8.75], [1.46, 8.98, 9.69], [1.51, 6.14, 10.72], [1.52, 3.36, 11.4], [1.48, 0.73, 12.72], [1.52, 3.36, 14.03], [1.52, 6.14, 14.72], [1.46, 8.98, 15.74], [1.48, 2.36, 16.68], [1.48, 5.21, 17.66], [1.48, 8.0, 18.58], [1.49, 1.41, 19.54], [1.49, 4.2, 20.48], [1.49, 7.06, 21.46], [1.49, 0.45, 22.36], [4.47, 0.45, 3.06], [4.47, 7.06, 3.97], [4.47, 4.2, 4.95], [4.47, 1.41, 5.89], [4.47, 8.0, 6.85], [4.47, 5.22, 7.76], [4.47, 2.34, 8.74], [4.46, 8.96, 9.66], [4.47, 6.17, 10.77], [4.48, 3.35, 11.41], [4.45, 0.52, 12.72], [4.48, 3.34, 14.02], [4.47, 6.17, 14.66], [4.46, 8.96, 15.76], [4.47, 2.34, 16.69], [4.47, 5.22, 17.66], [4.47, 8.0, 18.58], [4.47, 1.41, 19.54], [4.47, 4.2, 20.48], [4.47, 7.06, 21.45], [4.47, 0.45, 22.37], [7.45, 0.45, 3.06], [7.45, 7.06, 3.97], [7.45, 4.2, 4.95], [7.44, 1.41, 5.89], [7.45, 8.0, 6.86], [7.45, 5.22, 7.77], [7.44, 2.36, 8.75], [7.51, 8.94, 9.78], [7.43, 6.2, 10.78], [7.41, 3.34, 11.4], [7.41, 0.53, 12.72], [7.41, 3.34, 14.03], [7.43, 6.2, 14.66], [7.52, 8.94, 15.65], [7.45, 2.36, 16.68], [7.45, 5.22, 17.66], [7.45, 8.0, 18.57], [7.44, 1.41, 19.54], [7.45, 4.2, 20.48], [7.45, 7.06, 21.46], [7.45, 0.45, 22.37], [0.0, 7.96, 2.08], [0.0, 5.1, 3.06], [0.0, 2.35, 4.03], [-0.0, 8.94, 4.97], [-0.0, 6.11, 5.86], [-0.0, 3.3, 6.87], [-0.01, 0.48, 7.79], [0.0, 7.08, 8.75], [-0.01, 4.35, 9.68], [0.0, 1.47, 10.66], [-0.02, 4.89, 12.72], [0.0, 1.47, 14.77], [-0.0, 4.35, 15.75], [0.01, 7.08, 16.68], [-0.01, 0.48, 17.64], [-0.0, 3.3, 18.56], [0.0, 6.11, 19.57], [-0.0, 8.93, 20.46], [0.0, 2.35, 21.4], [0.0, 5.1, 22.37], [-0.0, 7.96, 23.34], [2.98, 7.96, 2.08], [2.98, 5.11, 3.06], [2.98, 2.35, 4.03], [2.98, 8.94, 4.96], [2.98, 6.12, 5.87], [2.98, 3.3, 6.86], [2.98, 0.48, 7.77], [2.97, 7.06, 8.7], [2.99, 4.3, 9.64], [2.97, 1.44, 10.65], [2.96, 8.07, 11.41], [2.99, 5.07, 12.72], [2.96, 8.07, 14.01], [2.97, 1.44, 14.78], [2.99, 4.29, 15.79], [2.97, 7.06, 16.72], [2.98, 0.48, 17.66], [2.98, 3.3, 18.57], [2.98, 6.12, 19.56], [2.98, 8.93, 20.46], [2.98, 2.35, 21.4], [2.98, 5.1, 22.36], [2.98, 7.96, 23.35], [5.96, 7.96, 2.08], [5.96, 5.1, 3.06], [5.96, 2.35, 4.03], [5.96, 8.93, 4.96], [5.96, 6.12, 5.87], [5.96, 3.3, 6.86], [5.96, 0.47, 7.78], [5.96, 7.07, 8.71], [5.95, 4.3, 9.65], [5.96, 1.44, 10.64], [5.94, 8.09, 11.43], [5.98, 5.1, 12.72], [5.95, 8.09, 14.0], [5.96, 1.44, 14.79], [5.95, 4.3, 15.78], [5.97, 7.07, 16.72], [5.96, 0.47, 17.65], [5.96, 3.3, 18.57], [5.96, 6.12, 19.56], [5.96, 8.93, 20.46], [5.96, 2.35, 21.4], [5.96, 5.1, 22.37], [5.96, 7.96, 23.35], [0.6, 7.8, 12.71]], "top_of_the_easiest_route_A": [[1.49, 8.92, 0.0], [1.49, 6.07, 1.3], [1.49, 3.24, 1.94], [1.49, 3.24, 23.49], [1.49, 6.07, 24.12], [4.47, 8.92, 0.0], [4.47, 6.07, 1.3], [4.47, 3.24, 1.94], [4.47, 3.24, 23.49], [4.47, 6.07, 24.12], [7.45, 8.92, 0.0], [7.45, 6.07, 1.3], [7.45, 3.24, 1.94], [7.45, 3.24, 23.49], [7.45, 6.07, 24.12], [0.0, 4.36, 0.0], [0.0, 1.32, 1.29], [0.0, 1.32, 24.13], [2.98, 4.36, 0.0], [2.98, 1.32, 1.29], [2.98, 1.32, 24.13], [5.96, 4.36, 0.0], [5.96, 1.32, 1.29], [5.96, 1.32, 24.13], [1.48, 0.44, 3.06], [1.48, 7.04, 3.97], [1.48, 4.18, 4.95], [1.49, 1.39, 5.88], [1.47, 7.97, 6.86], [1.47, 5.19, 7.77], [1.48, 2.3, 8.76], [1.44, 8.92, 9.72], [1.49, 6.1, 10.72], [1.5, 3.34, 11.4], [1.5, 0.86, 12.78], [1.52, 3.43, 14.04], [1.56, 6.18, 14.72], [1.49, 9.02, 15.76], [1.5, 2.41, 16.7], [1.5, 5.26, 17.67], [1.5, 8.03, 18.58], [1.5, 1.44, 19.54], [1.5, 4.23, 20.48], [1.5, 7.08, 21.46], [1.5, 0.46, 22.36], [4.46, 0.44, 3.06], [4.46, 7.04, 3.97], [4.46, 4.18, 4.95], [4.45, 1.39, 5.88], [4.45, 7.96, 6.84], [4.45, 5.19, 7.75], [4.45, 2.3, 8.75], [4.49, 8.89, 9.73], [4.51, 6.18, 10.78], [4.45, 3.3, 11.41], [4.45, 0.52, 12.71], [4.47, 3.38, 14.02], [4.53, 6.2, 14.63], [4.53, 9.01, 15.77], [4.48, 2.39, 16.71], [4.49, 5.26, 17.67], [4.49, 8.03, 18.58], [4.48, 1.44, 19.55], [4.48, 4.23, 20.48], [4.48, 7.08, 21.46], [4.47, 0.46, 22.36], [7.44, 0.44, 3.06], [7.44, 7.04, 3.97], [7.44, 4.18, 4.95], [7.43, 1.39, 5.88], [7.43, 7.97, 6.84], [7.43, 5.18, 7.76], [7.43, 2.32, 8.74], [7.4, 8.97, 9.57], [7.38, 6.0, 10.67], [7.4, 3.29, 11.41], [7.33, 0.77, 12.83], [7.45, 3.4, 14.04], [7.46, 6.25, 14.58], [7.5, 8.97, 15.61], [7.46, 2.41, 16.7], [7.47, 5.26, 17.66], [7.47, 8.03, 18.56], [7.46, 1.44, 19.55], [7.46, 4.23, 20.48], [7.45, 7.08, 21.46], [7.45, 0.46, 22.36], [-0.0, 7.96, 2.08], [-0.0, 5.1, 3.06], [-0.01, 2.34, 4.03], [-0.01, 8.91, 4.97], [-0.01, 6.09, 5.88], [-0.01, 3.27, 6.86], [-0.01, 0.45, 7.77], [-0.02, 7.05, 8.79], [-0.01, 4.25, 9.65], [-0.02, 1.39, 10.68], [-0.02, 4.95, 12.65], [0.02, 1.54, 14.84], [0.01, 4.42, 15.76], [0.02, 7.14, 16.66], [0.01, 0.51, 17.64], [0.01, 3.34, 18.57], [0.01, 6.14, 19.57], [0.01, 8.96, 20.46], [0.01, 2.37, 21.4], [0.0, 5.11, 22.37], [0.0, 7.97, 23.34], [2.97, 7.96, 2.08], [2.97, 5.1, 3.06], [2.97, 2.34, 4.02], [2.97, 8.91, 4.96], [2.96, 6.09, 5.87], [2.96, 3.27, 6.85], [2.96, 0.44, 7.78], [2.96, 7.03, 8.72], [2.98, 4.24, 9.63], [2.96, 1.38, 10.67], [3.01, 7.99, 11.42], [2.99, 5.1, 12.68], [3.09, 8.09, 14.04], [2.98, 1.49, 14.81], [3.01, 4.34, 15.8], [2.99, 7.11, 16.73], [3.0, 0.51, 17.66], [2.99, 3.34, 18.59], [2.99, 6.14, 19.56], [2.99, 8.96, 20.46], [2.99, 2.37, 21.4], [2.98, 5.12, 22.37], [2.98, 7.97, 23.35], [5.95, 7.96, 2.08], [5.95, 5.09, 3.05], [5.95, 2.33, 4.02], [5.95, 8.91, 4.96], [5.95, 6.08, 5.85], [5.94, 3.27, 6.86], [5.92, 0.44, 7.76], [5.93, 7.03, 8.72], [5.92, 4.26, 9.63], [5.94, 1.37, 10.64], [7.83, 8.06, 11.68], [5.96, 5.05, 12.69], [5.97, 8.14, 13.85], [5.96, 1.5, 14.82], [5.97, 4.35, 15.78], [5.99, 7.1, 16.69], [5.98, 0.51, 17.66], [5.97, 3.34, 18.58], [5.97, 6.15, 19.56], [5.97, 8.96, 20.46], [5.96, 2.37, 21.4], [5.96, 5.12, 22.37], [5.96, 7.97, 23.35], [0.86, 8.06, 12.94]]}, "run_times": ["search for forms and paths on the learned potential PET-MAD (155 atoms): 4,820 s on 16 vCPUs (Intel Xeon).", "r²SCAN relaxations of forms, paths and saddles in the DFT code, 45 runs (127 to 155 atoms): 228 to 3,531 s each on 8 vCPUs (AMD EPYC, AMD EPYC 9755, Intel Xeon, Intel Xeon 6975P-C).", "search for forms and paths on the learned potential PET-MAD, 14 runs (127 to 155 atoms): 3 to 990 s each on 8 vCPUs (AMD EPYC, Intel Xeon).", "r²SCAN single point, with a search for lower electronic states, in the DFT code, 15 runs (127 to 432 atoms): 30 to 132 s each on one H100.", "PBEsol stresses of the perfect crystal, for its lattice, in the DFT code (2 atoms): 10 s on 16 vCPUs (AMD EPYC).", "PBEsol single point, with a search for lower electronic states, in the DFT code, 9 runs (127 to 156 atoms): 20 to 27 s each on one H100.", "RPBE stresses of the perfect crystal, for its lattice, in the DFT code (2 atoms): 8 s on 16 vCPUs (AMD EPYC).", "RPBE single point, with a search for lower electronic states, in the DFT code, 9 runs (127 to 156 atoms): 19 to 35 s each on one H100.", "r²SCAN single point, with a search for lower electronic states, in the DFT code (156 atoms): 38 s on one H200.", "r²SCAN single point, with a search for lower electronic states, in the DFT code (128 atoms): 207 s on 16 vCPUs (AMD EPYC).", "r²SCAN relaxation (127 atoms): 142 s on 8 vCPUs (Intel Xeon).", "r²SCAN relaxation (431 atoms): 20 s on one H100."]}